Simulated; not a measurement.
{"title": "Mg (adatom) + Al (top layer) → Mg (top layer) + Al (adatom), on AlAs(110)", "sort": "incorporation of an adatom", "process": "epitaxy on AlAs from the vapour, or its doping, pretreatment or contamination", "equation": "Mg (adatom) + Al (top layer) → Mg (top layer) + Al (adatom)", "surface": "AlAs(110): unreconstructed, and the face of cleavage rather than the usual one of growth. It is clean.", "series": [{"series": "incorporation of an adatom, as the dopant changes (its sublattice: cation sites; crystal: AlAs; face: (110); cover: none)", "what_changes": "the dopant", "here": "Mg"}, {"series": "incorporation of an adatom, as the crystal changes (dopant: Mg; its sublattice: cation sites; face: (110); cover: none)", "what_changes": "the crystal", "here": "AlAs"}], "method": {"slab": "The slab has 5 atomic layers, and was built at the bulk's r²SCAN+rVV10 lattice constants. Its lowest layer is held, as is the underside's ending of H. The top's reconstruction and cover were chosen, and weren't tested against others. For this record DFT relaxed all but the 24 held atoms of the slab's 73 (Al₃₀MgAs₃₀H₁₂), in a periodic cell of 12.02 by 11.33 Å at 90° (1.36 nm²) that is 22.5 Å high.", "dft": "Plane-wave PAW DFT in our DFT code, with a cutoff of 510 eV (around which the plane waves fade out), a 2×2 mesh of k-points shifted from Γ by 0.5 and 0.5 of a step, Gaussian smearing of 0.02 eV and a dipole correction. Structures were converged on r²SCAN+rVV10's own forces, to 0.03 eV/Å unless a doubt says otherwise, by our optimiser, in which a learned potential only chooses the next point. Each energy is then a single point with a search for lower electronic states, magnetic ones included. The values in HSE06-D3(BJ), rev-vdW-DF2, RPBE and ωB97M-V are such single points on r²SCAN+rVV10's structures, and not those methods' own minima or saddles. RPBE has no dispersion term, so can put a state that dispersion binds, as it does a large adsorbed molecule, far too high.", "search": "Where a state's sites or forms were searched, that was done with the potential PET-MAD (PET-MAD-S 1.6, learned from r²SCAN without spin), with D3(BJ) added. DFT relaxed the lowest few, and its lowest is given, passing over any that were seen to have split or swapped atoms. A lower form may exist."}, "known_errors": ["This sort of energy hasn't been checked against measurements.", "On our structures, mostly of non-metals, VASP's single points repeated 133 of r²SCAN+rVV10's barriers to 0.008 eV on average (1% of their mean size), and 159 reaction energies to 0.012 eV (1%). A finer k-mesh moved such values by under 0.01 eV on average (under 1%), and by 0.17 eV at most.", "Energies are electronic ones, extrapolated to no smearing, with no zero-point, thermal or entropy terms and no spin–orbit coupling. They hold for this slab and coverage, and the slab's size wasn't varied for this case."], "values": [{"quantity": "incorporation energy", "definition": "The change in energy as an adatom of Mg and one Al atom of the top layer swap roles, which is negative where that is favoured. Each adatom is in the lowest place that was found near the site, other than those in which it enters the lattice, which can be lower. No path between the two was calculated.", "eV": {"r²SCAN+rVV10": -0.28, "HSE06-D3(BJ)": -0.29, "rev-vdW-DF2": -0.2, "RPBE": -0.22}, "agreement": "The slab's 3 methods with dispersion agree on the sign, and span 0.09 eV, or 32% of r²SCAN+rVV10's value. RPBE, without dispersion, has the same sign as r²SCAN+rVV10."}], "states": {"about": "All of these are r²SCAN+rVV10's, unless a key names another method. An atom's number is its place in the cell, and a bonded neighbour is any atom within about 1.3 times the sum of the covalent radii, which at a saddle can be a mere contact. A slab's gap and edges are those of the whole thin slab at its k-points, surface states and underside included, so they aren't the material's own. Those points omit Γ, so they can overstate even the slab's gap, and serve only to compare states. The dipole is the whole cell's, and is positive where its positive end is on top.", "each": [{"state": "Mg as an adatom", "formula": "Al₃₀MgAs₃₀H₁₂", "forms_relaxed_by_dft": 2, "bonded_neighbours_Å": {"Mg73": "Al8 2.68, As11 2.80, As10 2.80", "Al8": "As5 2.49, As4 2.49, As20 2.55, Mg73 2.68"}, "bader_charges_e": {"Mg73": 1.26, "Al8": 1.01}, "gap_eV": {"r²SCAN+rVV10": 1.03, "HSE06-D3(BJ)": 1.36}, "band_edges_from_the_vacuum_eV": {"r²SCAN+rVV10": {"highest_filled": -4.66, "lowest_empty": -3.64}, "HSE06-D3(BJ)": {"highest_filled": -4.84, "lowest_empty": -3.48}}, "dipole_e_Å": 0.28, "positions_Å": "As4 2.01 4.01 15.56; As5 6.00 4.01 15.56; Al8 4.01 5.49 15.41; As10 2.06 9.74 15.43; As11 5.95 9.74 15.43; As20 4.01 6.92 13.30; Mg73 4.01 7.98 16.40"}, {"state": "Mg in the top layer, and the Al atom that it displaced as an adatom nearby", "formula": "Al₃₀MgAs₃₀H₁₂", "forms_relaxed_by_dft": 4, "bonded_neighbours_Å": {"Al73": "As5 2.53, As6 2.62, As15 2.93, Al3 2.60", "Mg8": "As4 2.53, As20 2.55, As5 2.64"}, "bader_charges_e": {"Al73": 0.78, "Mg8": 1.57}, "gap_eV": {"r²SCAN+rVV10": 1.79, "HSE06-D3(BJ)": 2.12}, "band_edges_from_the_vacuum_eV": {"r²SCAN+rVV10": {"highest_filled": -5.34, "lowest_empty": -3.55}, "HSE06-D3(BJ)": {"highest_filled": -5.52, "lowest_empty": -3.4}}, "dipole_e_Å": 0.25, "positions_Å": "Al3 8.05 -0.22 15.23; As4 1.88 3.75 15.67; As5 6.21 3.91 15.48; As6 9.92 4.03 15.36; Mg8 3.90 5.16 15.13; As15 8.02 1.28 13.20; As20 4.04 7.01 13.37; Al73 8.08 2.27 15.96"}]}, "run_times": ["relaxations with the learned potential PET-MAD and D3(BJ), 2 runs (73 atoms): 107 to 159 s each on 8 vCPUs (AMD EPYC).", "r²SCAN+rVV10 relaxation in our DFT code, with the learned potential PET-MAD choosing the steps, 7 runs (73 atoms): 46 to 244 s each on 16 vCPUs (AMD EPYC, Intel Xeon).", "r²SCAN+rVV10 single point in our DFT code, with a search for lower electronic states, 7 runs (73 atoms): 97 to 624 s each on 16 vCPUs (AMD EPYC, Intel Xeon).", "rev-vdW-DF2 single point in our DFT code, with a search for lower electronic states, 2 runs (73 atoms): 56 to 119 s each on 16 vCPUs (AMD EPYC).", "RPBE single point in our DFT code, with a search for lower electronic states, 2 runs (73 atoms): 62 to 94 s each on 16 vCPUs (AMD EPYC, Intel Xeon).", "HSE06-D3(BJ) single point in our DFT code, with a search for lower electronic states, 2 runs (73 atoms): 446 to 580 s each on 16 vCPUs (AMD EPYC).", "ωB97M-V single point in our DFT code, with a search for lower electronic states (73 atoms): 1,906 s on 16 vCPUs (Intel Xeon)."]}